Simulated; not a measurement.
{"material": "Fm-3m Ca(110) on Pm-3m CsPbF₃(110)", "family": "metals on semiconductors and insulators", "design": {"substrate": "CsPbF3", "film": "Ca", "fit": 1}, "method": "One abrupt interface between two stoichiometric slabs in vacuum, at 0 K, with the film strained to the substrate. Indices are on the axes of each space group's standard setting. Each crystal was relaxed beforehand in r²SCAN+rVV10 in VASP. The learned potential PET-MAD ranked its faces and endings, and with D3 chose the arrangement, and but for magnetic metals and some other magnets set the film's thinning and inner displacements and each slab's far face, which DFT holds as they are. r²SCAN+rVV10 in our DFT code (PAW, 480 eV, dipole correction) relaxed up to 6 Å on each side of the interface, and the same atoms of each slab alone, for up to three pairs of endings. The values are those of the pair with the highest work of separation less the cost of its two cuts, which is the potential's less what the bare slabs gain in DFT. Band edges are those of the unstrained bulk crystals in HSE06, plus any spin–orbit shift, lined up by the atoms' potentials in each slab's middle, and followed to the interface along any field there. The spin–orbit shifts of CsPbF₃ are HSE06's own, on that build. They're how far the whole zone's edges move, against the mean potential, when the coupling is turned on.", "check_against_measurements": {"summary": "The barriers were compared with published measurements on 249 pairs, whatever face was measured and with a pair's two barriers related by its measured gap, and were 0.45 eV off for electrons and 0.53 for holes (root mean square), with the largest misses on wide gaps. Their differences between two substrates under one metal beat predicting none, though for electrons only narrowly without the gaps of over 5 eV, but those between two metals on one substrate didn't: they were 0.44 eV off against 0.38, though 70% of those measured at 0.2 eV or more had the right sign. The works were compared with those of 62 pairs, mostly from liquid drops on ceramics or glass and then raised by 28% (the median by which the solid metals' calculated surface energies exceed their liquids' measured surface tensions), and were 0.76 J/m² too high on average, most of all on nitrides, SiC and diamond, and their differences were worse than predicting none (1.04 against 0.54 J/m²). The dipole is unchecked. Where two metals' barriers were calculated to differ by 0.65 eV or more, the measured difference was typically a third of that, so a ranking of metals is the calculation's, and may not hold in real contacts. The 25 electron barriers that were calculated at 0.6 eV or less, with 1.5 eV or more for holes, were 0.5 eV too low on average. About a fifth of the library was added after this comparison: most of its magnets, ordered alloys and semimetals, every crystal of over 24 atoms, and those with Pr, Nd or a noble gas. Eleven electron barriers with those metals, seven of them Cr's, were then 0.77 eV off, or 0.43 without Cr on BN, which was 2.2 eV too low. Three more were stopped unfinished.", "properties": {"electron barrier": {"bar": "missed, with an error in a change of substrate of 0.63 eV, against a bar of 0.40 and 1.31 for predicting no change", "least_change_taken_as_resolved": "0.65 eV"}, "hole barrier": {"bar": "missed, with an error in a change of substrate of 0.80 eV, against a bar of 0.40 and 1.71 for predicting no change", "least_change_taken_as_resolved": "0.8 eV"}}, "failed": {"a barrier's change between two metals on one substrate": "an error of 0.44 eV, against a bar of 0.40 and 0.38 for predicting no change", "work of separation": "an error in a change of 1.04 J/m², against a bar of 0.45 and 0.54 for predicting no change"}}, "known_limit": "Against measurements of liquid metals on crystals with a gap, this method's works of separation did worse than predicting no change. They are those of ideal, clean faces, and can be many times the measured ones, above all on diamond, SiC and nitrides.", "warnings": ["Nothing tests how far the two crystals would react in time, or whether this interface could be grown. Other faces, endings or oxygen contents can give very different values."], "caution": "Some of these results are doubtful; see the notes after them.", "substrate": {"formula": "CsPbF3", "space_group": "Pm-3m", "lattice_lengths_A": [4.801, 4.801, 4.801], "face": "(110)", "cells_in_the_ending": 1, "outer_planes_before_relaxing": "F, CsPbF at 1.7 Å (the cut goes through a plane of F₂, and leaves it partly filled, with F)", "on_the_relaxed_bare_face": "each element's outermost atom lies at a depth of 0.0 Å for F, 0.7 Å for Pb and 1.0 Å for Cs", "hse06_gap_eV": 2.59, "r2scan_rvv10_gap_without_spin_orbit_coupling_eV": 3.04, "spin_orbit_coupling_included": true, "bare_ionisation_energy_eV": 4.82, "bare_electron_affinity_eV": 2.23}, "film": {"formula": "Ca", "space_group": "Fm-3m", "lattice_lengths_A": [5.555, 5.555, 5.555], "face": "(110)", "cells_in_the_ending": 1, "outer_planes_before_relaxing": "Ca, Ca at 2.0 Å", "note": "The lattice lengths are the unstrained crystal's, and the bare levels the strained film's.", "bare_work_function_eV": 2.94}, "fit": "3 cells of Ca(110) on 2 of CsPbF₃(110), with [1-1-2] along [1-10], in 65.2 Å² and 78 atoms; the film is strained by −0.2% and −0.2% in the plane and +0.2% along its normal", "values": {"electron_barrier_eV": 0.48, "hole_barrier_eV": 2.11, "work_of_separation_J_per_m2": 1.03, "shortest_distance_across_A": 2.11, "interface_dipole_eV": 0.22}, "standard_errors": {}, "definitions": {"electron_barrier_eV": "The substrate's conduction edge less the Fermi level.", "hole_barrier_eV": "The Fermi level less the substrate's valence edge.", "work_of_separation_J_per_m2": "The energy to part the interface into two relaxed slabs, with the film still strained.", "shortest_distance_across_A": "The shortest distance between an atom of the substrate and one of the film.", "interface_dipole_eV": "How far joining raises the film's levels against the substrate's, from where a common vacuum level puts them."}, "search": ["the learned potential PET-MAD, with D3's dispersion, relaxed 32 placings, and has a work of separation of 1.06 J/m² for this one", "CsPbF₃ ends, before relaxing and in one cell of its face, in F, CsPbF at 1.7 Å (the cut goes through a plane of F₂, and leaves it partly filled, with F)"], "other_endings": [], "bonding": "shortest distance across 2.11 Å (Ca–F, the film's atom first); contacts within 1.17 times their covalent radii and 0.7 Å of both atoms' shortest: Ca–F 7.7 per nm² at 2.11–2.28 Å", "structure": {"cell_A": [[0.0, 6.79, 0.0], [-9.603, 0.0, 0.0], [0.0, 0.0, 44.8]], "symbols": "F Cs Pb F F F Cs Pb F F F Cs Pb F F F Cs Pb F F F Cs Pb F F F Cs Pb F F F Cs Pb F F F Cs Pb F F F Cs Pb F F F Cs Pb F F F Cs Pb F F F Cs Pb F F Ca Ca Ca Ca Ca Ca Ca Ca Ca Ca Ca Ca Ca Ca Ca Ca Ca Ca", "substrate_atoms": 60, "positions_from_the_learned_potential_A": [[-2.4, 2.37, 7.23], [-4.8, 3.56, 8.25], [-2.41, 0.25, 7.95], [-4.8, 0.37, 8.34], [-2.42, 5.19, 9.66], [-2.4, 1.35, 9.88], [-4.8, 0.02, 11.4], [-2.39, 3.43, 11.35], [-4.78, 3.49, 11.55], [-2.4, 1.7, 13.03], [-2.4, 5.09, 13.03], [-4.8, 3.4, 14.73], [-2.4, 0.0, 14.73], [-4.8, 0.0, 14.73], [-2.4, 5.09, 16.43], [-2.4, 1.7, 16.43], [-4.8, 0.0, 18.13], [-2.4, 3.4, 18.13], [-4.8, 3.4, 18.13], [-2.4, 1.7, 19.82], [-2.4, 5.09, 19.82], [-4.7, 3.35, 21.48], [-2.42, 6.77, 21.48], [-4.79, 6.71, 21.29], [-2.55, 4.94, 22.92], [-2.52, 1.71, 23.48], [-4.69, 6.52, 24.66], [-2.12, 3.16, 25.33], [-4.86, 3.07, 25.58], [-0.29, 5.93, 27.86], [-7.2, 2.37, 7.23], [-0.0, 3.56, 8.25], [-7.21, 0.25, 7.95], [-9.6, 0.37, 8.34], [-7.22, 5.19, 9.66], [-7.2, 1.35, 9.88], [-9.6, 0.02, 11.4], [-7.19, 3.43, 11.35], [-9.59, 3.49, 11.55], [-7.2, 1.7, 13.03], [-7.2, 5.09, 13.03], [0.0, 3.4, 14.73], [-7.2, 0.0, 14.73], [0.0, 0.0, 14.73], [-7.2, 5.09, 16.43], [-7.2, 1.7, 16.43], [0.0, 0.0, 18.13], [-7.2, 3.4, 18.13], [0.0, 3.4, 18.13], [-7.2, 1.7, 19.82], [-7.2, 5.09, 19.82], [-0.16, 3.39, 21.37], [-7.16, 6.74, 21.46], [-9.56, 6.63, 21.33], [-6.93, 4.62, 23.21], [-7.11, 1.51, 23.46], [-0.08, 6.52, 24.32], [-7.35, 3.23, 25.01], [-9.55, 3.51, 24.33], [-7.32, 5.61, 25.89], [-7.54, 2.34, 37.57], [-7.54, 5.73, 35.67], [-7.53, 2.34, 33.74], [-7.55, 5.74, 31.81], [-7.55, 2.4, 29.92], [-7.65, 5.86, 27.96], [-1.14, 4.6, 37.57], [-1.13, 1.21, 35.67], [-1.13, 4.6, 33.74], [-1.15, 1.22, 31.79], [-1.16, 4.64, 29.58], [-1.17, 1.18, 27.97], [-4.34, 0.08, 37.57], [-4.34, 3.47, 35.67], [-4.33, 0.08, 33.74], [-4.31, 3.45, 31.72], [-4.41, 0.0, 29.86], [-4.53, 3.21, 27.72]], "relaxed_positions_A": [[-2.4, 2.37, 7.23], [-4.8, 3.56, 8.25], [-2.41, 0.25, 7.95], [-4.8, 0.37, 8.34], [-2.42, 5.19, 9.66], [-2.4, 1.35, 9.88], [-4.8, 0.02, 11.4], [-2.39, 3.43, 11.35], [-4.78, 3.49, 11.55], [-2.4, 1.7, 13.03], [-2.4, 5.09, 13.03], [-4.8, 3.4, 14.73], [-2.4, 0.0, 14.73], [-4.8, 0.0, 14.73], [-2.4, 5.09, 16.43], [-2.4, 1.7, 16.43], [-4.8, 0.0, 18.13], [-2.4, 3.4, 18.13], [-4.8, 3.4, 18.13], [-2.4, 1.7, 19.82], [-2.4, 5.09, 19.82], [-4.63, 3.3, 21.61], [-2.42, 6.77, 21.5], [-4.8, 6.7, 21.25], [-2.51, 4.95, 22.92], [-2.51, 1.67, 23.44], [-4.69, 6.6, 24.59], [-2.05, 3.18, 25.47], [-4.86, 3.08, 25.61], [-0.25, 5.92, 27.79], [-7.2, 2.37, 7.23], [-0.0, 3.56, 8.25], [-7.21, 0.25, 7.95], [-9.6, 0.37, 8.34], [-7.22, 5.19, 9.66], [-7.2, 1.35, 9.88], [-9.6, 0.02, 11.4], [-7.19, 3.43, 11.35], [-9.59, 3.49, 11.55], [-7.2, 1.7, 13.03], [-7.2, 5.09, 13.03], [0.0, 3.4, 14.73], [-7.2, 0.0, 14.73], [0.0, 0.0, 14.73], [-7.2, 5.09, 16.43], [-7.2, 1.7, 16.43], [0.0, 0.0, 18.13], [-7.2, 3.4, 18.13], [0.0, 3.4, 18.13], [-7.2, 1.7, 19.82], [-7.2, 5.09, 19.82], [-0.15, 3.37, 21.4], [-7.17, 6.72, 21.47], [-9.57, 6.61, 21.28], [-6.95, 4.68, 23.13], [-7.09, 1.56, 23.4], [-0.11, 6.51, 24.34], [-7.33, 3.29, 24.94], [-9.54, 3.51, 24.28], [-7.3, 5.65, 25.85], [-7.54, 2.33, 37.58], [-7.54, 5.72, 35.69], [-7.53, 2.33, 33.75], [-7.57, 5.75, 31.82], [-7.55, 2.41, 29.93], [-7.62, 5.89, 27.92], [-1.14, 4.59, 37.58], [-1.14, 1.19, 35.69], [-1.13, 4.59, 33.75], [-1.15, 1.19, 31.8], [-1.14, 4.6, 29.43], [-1.23, 1.09, 28.01], [-4.34, 0.06, 37.58], [-4.34, 3.46, 35.69], [-4.33, 0.07, 33.75], [-4.29, 3.44, 31.72], [-4.43, -0.03, 29.89], [-4.54, 3.2, 27.71]], "largest_force_eV_per_A": 0.04}, "notes_on_the_results": {"warnings": ["CsPbF₃'s bare levels, and so the dipole, are those of its partly filled plane, and may be far from a real surface's. So may the line-up, where the crystals hardly bond.", "The joined cell has rearranged, moving an atom of F in CsPbF₃ by 2.6 Å, and another search could end elsewhere.", "The crystals have begun to react or mix, and the values include that. These atoms have lost at least half of their shortest bonds to their own crystal, and are bonded to the other: 1 F of CsPbF₃ (from Pb to Ca).", "Alone, the slab of CsPbF₃ has rearranged, moving an atom of F by 1.3 Å, much as in the joined cell. Its bare levels are that slab's, and the work is measured against it.", "In the joined cell, through much of the slab of CsPbF₃, some distances between neighbours have changed by about 0.5 Å beyond any strain, so it may no longer have the structure that is named.", "The comparison with measurements had no search of the whole zone, and took every spin–orbit shift from r²SCAN, so it doesn't test how the edges of CsPbF₃ are found here."]}, "run_times": ["structure search with the learned potential PET-MAD and D3 (78 atoms): 271 s on 16 vCPUs (AMD EPYC).", "r²SCAN+rVV10 potentials and edges of a bulk crystal in our DFT code (5 atoms): 5 s on 16 vCPUs (AMD EPYC).", "HSE06 band edges of a bulk crystal in our DFT code (5 atoms): 5 s on 16 vCPUs (AMD EPYC).", "r²SCAN+rVV10 relaxation of a slab in our DFT code, 2 runs (60 to 78 atoms): 52 to 178 s each on 16 vCPUs (AMD EPYC).", "r²SCAN+rVV10 single point of a slab in our DFT code, 2 runs (60 to 78 atoms): 59 to 149 s each on 16 vCPUs (AMD EPYC).", "r²SCAN+rVV10 relaxation of a slab in our DFT code (18 atoms): 26 s on 16 vCPUs (AMD EPYC).", "r²SCAN+rVV10 single point of a slab in our DFT code (18 atoms): 62 s on 16 vCPUs (AMD EPYC).", "HSE06 band edges of CsPbF₃, at listed points and over the zone, in our DFT code (5 atoms): 9 s on 16 vCPUs (AMD EPYC).", "HSE06 band edges of CsPbF₃ over the zone, without and with spin–orbit coupling, each started from r²SCAN, in our DFT code (5 atoms): 24 s on 16 vCPUs (Intel Xeon)."]}